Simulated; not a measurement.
{"subject": "Segregation of Te to the Σ9 (221)[1-10] symmetric tilt boundary of Ag (fcc)", "series": ["Guests at the Σ9 (221)[1-10] symmetric tilt boundary of Ag (fcc), in which the guest changes", "Te at the grain boundaries of Ag (fcc), in which the boundary changes", "Te at the Σ9 (221)[1-10] symmetric tilt boundary of fcc metals, in which the host changes"], "method": "Plane-wave PAW r²SCAN, at a cutoff of 420 eV, with no spin–orbit coupling, zero-point energy or entropy. The periodic cell has 120 sites and one guest for every 0.76 nm² of the boundary, 8.7 Å from its images. Its size is fixed, and its second boundary, whose atoms are held, is 14.0 Å away. The learned potential PET-MAD proposed forms at the boundary from 21 starts. r²SCAN relaxed 6 of those forms, mostly the likeliest to be lowest. The perfect crystal, in a cell of 108 sites, was searched likewise. The starts had the guest both on sites and in holes, and an atom that it replaces goes to the perfect crystal. A guest beside a vacancy wasn't tried, and a large one may lie lower there. Relaxations ran to 0.015 eV/Å, looser than the program's default, on 5 k-points with a Gaussian smearing of 0.25 eV. Each energy is a single point on 28 k-points, at a smearing of 0.15 eV, with a search for lower electronic states, extrapolated to no smearing. In those the program solves a few k-points and interpolates to the rest, which isn't its default, and the search's trials take a coarser mesh. The other cells' meshes are about as dense. The other methods are such single points on r²SCAN's lowest structures, scaled to their own volume of Ag: PBEsol (330 eV, lengths × 0.9869) and RPBE (330 eV, lengths × 1.0255). Neighbours are an element's atoms up to 1.25 times as far as its nearest. A segregation energy is a form's energy less that of the guest's lowest form in the perfect crystal, so a negative one means that the boundary binds it. Whether the guest would dissolve or precipitate isn't tested.", "known_errors": "In our tests on 14 cases in metals, twice the area moved the lowest segregation energy by 0.04 eV on average (6% of the mean size, and at most 0.20 eV), and the change in the work of separation by 0.05 eV on average (5% of the mean size, and at most 0.39 eV). Harder searches on other potentials found a form over 0.05 eV lower, in the bulk or at the boundary, in none of 40 random cases, and on the faces in 1 of 40.", "lab_check": "This sort missed its lab check, of segregation energies in metals. Differences between guests' enthalpies in one metal were off by 0.43 eV, or 139% of their measured size. The median of three of our higher-energy boundaries stood for a polycrystal. Ours is the lowest site's energy at 0 K, while a measurement is made hot, and averages over many sites.", "clean_boundary": {"method": "r²SCAN", "crystal": "fcc", "sigma": 9, "disorientation_deg": 38.94, "energy_J_m2": 0.464, "excess_volume_A": 0.3, "work_of_separation_J_m2": 1.58, "roomiest_hole_radius_A": 2.25, "roomiest_hole_radius_in_the_bulk_A": 2.05, "repeat_in_coincidence_cells": 1, "found_by": "A search of 3,319 trials on interatomic potentials, ranked by the learned PET-MAD, varied the grains' slide, the boundary's number of atoms and its repeat, at the crystal's composition. r²SCAN relaxed the lowest candidates, and this is the lowest of those that ended soundly, or the simplest that ties with it."}, "in_the_perfect_crystal": [{"form": "in place of Ag", "r²SCAN": {"site_without_the_guest": {"neighbours": "12 Ag at a mean 2.90 Å", "Voronoi_volume_A3": 17.3}, "guest_to_neighbours_A": {"Ag": [2.98, 2.98, 2.98, 2.98, 2.98, 2.98, 2.99, 2.99, 2.99, 2.99, 2.99, 2.99]}, "guest_Voronoi_volume_A3": 18.8, "largest_move_of_the_host_A": 0.08, "guest_Bader_charge_e": -0.19}}], "at_the_boundary": [{"form": "in place of Ag, 0.6 Å from the plane", "such_places_per_nm2": 7.91, "r²SCAN": {"site_without_the_guest": {"neighbours": "10 Ag at a mean 2.84 Å", "Voronoi_volume_A3": 17.9}, "guest_to_neighbours_A": {"Ag": [2.8, 2.93, 2.93, 2.94, 2.94, 2.95, 2.96, 2.96, 2.97, 2.99]}, "guest_Voronoi_volume_A3": 19.8, "largest_move_of_the_host_A": 0.15, "guest_Bader_charge_e": -0.21, "segregation_energy_eV": -0.34}}, {"form": "in place of Ag, 1.2 Å from the plane (the roomiest site)", "such_places_per_nm2": 7.91, "r²SCAN": {"site_without_the_guest": {"neighbours": "10 Ag at a mean 2.87 Å", "Voronoi_volume_A3": 18.8}, "guest_to_neighbours_A": {"Ag": [2.76, 2.92, 2.92, 2.96, 2.96, 2.98, 3.01, 3.02, 3.06, 3.06]}, "guest_Voronoi_volume_A3": 20.4, "largest_move_of_the_host_A": 0.14, "guest_Bader_charge_e": -0.18, "segregation_energy_eV": -0.25}}, {"form": "in place of Ag, 1.8 Å from the plane", "such_places_per_nm2": 7.91, "r²SCAN": {"site_without_the_guest": {"neighbours": "12 Ag at a mean 2.96 Å", "Voronoi_volume_A3": 18.3}, "guest_to_neighbours_A": {"Ag": [2.89, 2.9, 2.92, 2.92, 2.96, 2.97, 3.07, 3.08, 3.13, 3.13, 3.13, 3.44]}, "guest_Voronoi_volume_A3": 20.2, "largest_move_of_the_host_A": 0.14, "guest_Bader_charge_e": -0.21, "segregation_energy_eV": -0.25}}, {"form": "in place of Ag, 2.5 Å from the plane", "such_places_per_nm2": 7.91, "r²SCAN": {"site_without_the_guest": {"neighbours": "11 Ag at a mean 2.89 Å", "Voronoi_volume_A3": 18.2}, "guest_to_neighbours_A": {"Ag": [2.89, 2.89, 2.94, 2.94, 2.95, 2.96, 3.0, 3.0, 3.06, 3.07, 3.08]}, "guest_Voronoi_volume_A3": 19.9, "largest_move_of_the_host_A": 0.12, "guest_Bader_charge_e": -0.2, "segregation_energy_eV": -0.24}}, {"form": "in place of Ag, 3.9 Å from the plane", "such_places_per_nm2": 7.91, "r²SCAN": {"site_without_the_guest": {"neighbours": "12 Ag at a mean 2.91 Å", "Voronoi_volume_A3": 17.4}, "guest_to_neighbours_A": {"Ag": [2.96, 2.96, 2.96, 2.96, 2.99, 2.99, 3.0, 3.01, 3.01, 3.03, 3.09, 3.09]}, "guest_Voronoi_volume_A3": 19.1, "largest_move_of_the_host_A": 0.19, "guest_Bader_charge_e": -0.18, "segregation_energy_eV": 0.05}}, {"form": "in place of Ag, 3.3 Å from the plane (the tightest site)", "such_places_per_nm2": 7.91, "r²SCAN": {"site_without_the_guest": {"neighbours": "12 Ag at a mean 2.90 Å", "Voronoi_volume_A3": 17.2}, "guest_to_neighbours_A": {"Ag": [2.87, 2.96, 2.96, 2.97, 2.97, 2.97, 2.97, 2.98, 3.03, 3.04, 3.04, 3.04]}, "guest_Voronoi_volume_A3": 18.8, "largest_move_of_the_host_A": 0.2, "guest_Bader_charge_e": -0.17, "segregation_energy_eV": 0.12}}], "lowest_form": {"segregation_energy_eV": {"r²SCAN": -0.34, "PBEsol": -0.34, "RPBE": -0.27}, "agreement": "The methods agree on the sign. In r²SCAN, PBEsol and RPBE the boundary binds the guest. They span 0.07 eV, or 21% of the largest."}, "cohesion": {"method": "The cell is parted at the weakest cut that was found for the clean boundary (others may be as weak) by 13 Å of vacuum, with a dipole correction, and relaxed. The change in the work of separation is the guest's energy on the faces less that in its lowest form at the boundary (Rice and Wang's measure), so a positive one strengthens it and a negative one embrittles it. This is ideal brittle parting, with no plasticity, and it matters only as far as the guest gathers there. r²SCAN relaxed 3 of the potential's forms on the faces.", "lab_check": "This sort passed its lab check, of the sign of a guest's effect on cohesion in metals. Most of those measurements are loose, and the size of the change is unchecked.", "with_the_guest_in_its_lowest_form_on_or_just_under_either_face": {"form": "added, 0.8 Å beyond the outermost plane of a face", "r²SCAN": {"guest_to_neighbours_A": {"Ag": [2.85, 2.85, 2.9, 2.9, 2.93]}, "largest_move_of_the_host_A": 0.16, "guest_Bader_charge_e": -0.34, "change_in_work_function_eV": 0.3, "segregation_energy_eV": -1.7}, "change_in_work_of_separation_eV_per_guest": {"r²SCAN": -1.36, "PBEsol": -1.25, "RPBE": -0.99}, "at_this_coverage": {"r²SCAN": {"J_m2": -0.29, "percent_of_the_clean_work": -18.2}}, "agreement": "The methods agree on the sign. In r²SCAN, PBEsol and RPBE it lowers the work of separation of the boundary. They span 0.37 eV, or 27% of the largest."}, "with_the_guest_left_where_that_cut_finds_it": {"form": "in place of Ag, 0.3 Å beyond the outermost plane of a face", "r²SCAN": {"site_without_the_guest": {"neighbours": "7 Ag at a mean 2.85 Å"}, "guest_off_that_site_A": 0.31, "guest_to_neighbours_A": {"Ag": [2.94, 2.94, 2.97, 2.97, 3.06, 3.06, 3.1]}, "largest_move_of_the_host_A": 0.07, "guest_Bader_charge_e": -0.36, "change_in_work_function_eV": 0.18, "segregation_energy_eV": -1.63}, "change_in_work_of_separation_eV_per_guest": {"r²SCAN": -1.3, "PBEsol": -1.21, "RPBE": -0.92}, "at_this_coverage": {"r²SCAN": {"J_m2": -0.27, "percent_of_the_clean_work": -17.4}}, "agreement": "The methods agree on the sign. In r²SCAN, PBEsol and RPBE it lowers the work of this parting, which isn't the easiest. They span 0.38 eV, or 29% of the largest."}}, "structure": {"about": "The lowest form at the boundary, relaxed in r²SCAN, in Å, from the guest outwards. The boundary is normal to z.", "cell": [[8.708, 0.0, 0.0], [0.0, 8.708, 0.0], [0.0, 0.0, 27.977]], "atoms": "Te 0.00 0.00 0.00; Ag 0.01 2.03 1.93; Ag -1.49 -2.42 -0.71; Ag 1.48 -2.42 -0.71; Ag 1.47 1.50 -2.05; Ag -1.48 1.50 -2.05; Ag -1.49 -0.48 2.50; Ag 1.50 -0.48 2.50; Ag 2.96 -0.03 -0.03; Ag -2.97 -0.03 -0.03; Ag 0.00 -0.98 -2.82; Ag -2.91 2.00 1.83; Ag 2.93 1.99 1.83; Ag 0.00 3.86 -1.26; Ag -2.91 -0.94 -2.75; Ag 2.92 -0.94 -2.76; Ag 0.01 -2.86 3.14; Ag 0.01 0.98 4.56; Ag -1.44 4.33 1.19; Ag 1.46 4.33 1.19; Ag 2.90 3.84 -1.24; Ag -2.90 3.84 -1.24; Ag 0.00 2.91 -4.06; Ag -4.35 -0.49 2.42; Ag -1.46 -3.41 -3.37; Ag 4.35 1.50 -1.99; Ag 4.35 -2.40 -0.70; Ag 1.46 -3.41 -3.38; Ag -1.45 0.50 -4.79; Ag 1.46 0.51 -4.79; Ag -2.90 -2.86 3.13; Ag 2.91 -2.86 3.13; Ag -1.45 3.43 3.90; Ag 1.47 3.43 3.90; Ag -2.90 0.99 4.52; Ag 2.91 0.99 4.52; Ag -1.44 -1.44 5.19; Ag 1.46 -1.44 5.19; Ag -2.91 2.90 -4.05; Ag 2.91 2.91 -4.05; Ag 0.00 -1.95 -5.45; Ag -4.35 4.35 1.19; Ag -2.90 -1.94 -5.42; Ag 2.91 -1.94 -5.43; Ag -4.35 -3.41 -3.37; Ag -4.35 0.51 -4.78; Ag -4.34 3.45 3.89; Ag -4.35 -1.43 5.18; Ag 0.01 -3.84 5.92; Ag 0.01 1.95 -6.82; Ag -1.44 2.44 6.58; Ag 1.46 2.44 6.58; Ag 0.01 0.00 7.25; Ag -2.89 -3.83 5.91; Ag 2.91 -3.83 5.91; Ag -1.45 4.34 -6.10; Ag 1.46 4.34 -6.11; Ag -1.45 -0.47 -7.48; Ag 1.46 -0.48 -7.48; Ag -2.90 1.95 -6.81; Ag 2.91 1.95 -6.81; Ag -2.89 0.01 7.24; Ag 2.91 0.01 7.24; Ag -4.34 2.44 6.56; Ag -1.44 -2.39 7.94; Ag 1.46 -2.39 7.94; Ag 0.01 -2.92 -8.14; Ag -4.35 4.34 -6.09; Ag -4.35 -0.48 -7.47; Ag -2.89 -2.92 -8.13; Ag 2.91 -2.92 -8.13; Ag -4.34 -2.39 7.94; Ag 0.01 3.89 8.63; Ag -1.44 1.45 9.27; Ag 1.46 1.45 9.27; Ag 0.01 0.99 -9.53; Ag -1.44 3.39 -8.86; Ag 1.46 3.40 -8.86; Ag -2.89 3.90 8.62; Ag 2.92 3.90 8.62; Ag -2.89 0.99 -9.53; Ag 2.92 0.99 -9.53; Ag 0.01 -0.95 10.00; Ag -4.34 1.45 9.27; Ag -1.44 -1.46 -10.14; Ag 1.47 -1.46 -10.14; Ag -4.34 3.40 -8.86; Ag -2.89 -0.95 9.99; Ag 2.92 -0.95 9.99; Ag -4.34 -1.46 -10.14; Ag -1.44 -3.36 10.67; Ag 1.47 -3.36 10.66; Ag 0.02 -3.89 -10.90; Ag 0.01 2.90 11.28; Ag -2.89 -3.89 -10.90; Ag 2.92 -3.89 -10.90; Ag -1.43 2.46 -11.62; Ag 1.47 2.46 -11.62; Ag -4.34 -3.35 10.67; Ag -2.89 2.90 11.28; Ag 2.92 2.90 11.28; Ag -1.44 0.47 12.04; Ag 1.47 0.47 12.04; Ag 0.02 -0.02 -12.20; Ag -2.88 -0.02 -12.20; Ag 2.92 -0.02 -12.20; Ag -4.34 2.46 -11.62; Ag -4.34 0.46 12.04; Ag 0.02 -1.89 12.76; Ag -1.43 -2.37 -12.80; Ag 1.47 -2.37 -12.80; Ag -2.88 -1.89 12.76; Ag 2.92 -1.89 12.76; Ag -4.34 -2.37 -12.80; Ag 0.02 1.99 13.94; Ag -1.43 4.34 13.34; Ag 1.47 4.34 13.34; Ag -2.88 1.99 13.94; Ag 2.92 1.99 13.94; Ag -4.34 4.34 13.34"}, "run_times": ["relaxations with the learned potential PET-MAD, which propose the guest's sites, 3 runs (108 to 120 atoms): 114 to 166 s each on 16 vCPUs (AMD EPYC).", "r²SCAN relaxation, 13 runs (108 to 120 atoms): 103 to 374 s each on 8 vCPUs (AMD EPYC).", "r²SCAN single point, with a search for lower electronic states, in the DFT code, 8 runs (108 to 121 atoms): 31 to 53 s each on one H200.", "PBEsol stresses of the perfect crystal, for its lattice, in the DFT code (1 atoms): 7 s on 16 vCPUs (AMD EPYC).", "PBEsol single point, with a search for lower electronic states, in the DFT code, 6 runs (108 to 121 atoms): 17 to 25 s each on one H200.", "RPBE stresses of the perfect crystal, for its lattice, in the DFT code (1 atoms): 5 s on 16 vCPUs (AMD EPYC).", "RPBE single point, with a search for lower electronic states, in the DFT code (108 atoms): 16 s on one H100.", "RPBE single point, with a search for lower electronic states, in the DFT code, 6 runs (108 to 121 atoms): 14 to 27 s each on one H200.", "r²SCAN single point, with a search for lower electronic states, in the DFT code, 4 runs (120 atoms): 40 to 54 s each on one H100.", "PBEsol single point, with a search for lower electronic states, in the DFT code (120 atoms): 21 s on one H100.", "r²SCAN relaxation, 2 runs (120 atoms): 12 to 15 s each on one H200.", "r²SCAN relaxation, 2 runs (121 atoms): 14 s each on one H100."]}